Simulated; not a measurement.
{"formula": "Fr5HF4", "space_group": "I4/m", "property": "orbital make-up of the electronic states", "method": {"name": "r²SCAN+rVV10, with Löwdin's projections of the states", "program": "our DFT code", "known_error": "In our tests on 61 crystals, our DFT code and VASP agreed within 0.05 eV on a centre and 1 point on a share nine times in ten, but another choice of orbitals often changes a share by 10 to 60% of itself, and typically moves a centre by 0.1 eV, or by 0.3 for an early metal's d and 0.7 for a metal's p."}, "notes": ["Our DFT code projects the states on free atoms' orbitals, made orthogonal by Löwdin's method, and our own script averages over energy, so counts and shares are approximate.", "A shell's centre is the mean energy of the middle 80% of its filled states, over all its element's atoms, and its marks are the means around their 10% and 90% points. Its count includes its share of the bonds, so a formally empty shell has one too.", "What a shell has below the lowest energy that is counted, as in the 2s bands of N, O and F, is left out, so its count can be short.", "Energies are from the valence-band top, and states are counted down to −12 eV. A shell may have gaps between its marks, so its centre is a mean and needn't be a level. Weight in a distant band can pull a mark far out, and the centre too.", "The shares of the highest filled and the lowest empty state are means over any states that are degenerate with them. Those within 0.3 eV can differ, since a flatter band nearby can outweigh that state.", "The values leave out spin–orbit coupling.", "The remaining notes are on the crystal's structure and ground state.", "Nearly all the compounds of Fr from which the hull is built are copies of like elements' compounds, so a missing competing phase is likelier than usual.", "The gap in r²SCAN+rVV10 is typically 20 to 30% too narrow, by our tests."], "caution": "Some of these results are doubtful; see the notes after them.", "values": {"filled_shells": {"H 1s": {"electrons_per_atom": 1.6, "centre_eV": -0.4, "lower_mark_eV": -2.2, "upper_mark_eV": -0.1}, "F 2p": {"electrons_per_atom": 5.8, "centre_eV": -3.18, "lower_mark_eV": -4.2, "upper_mark_eV": -2.8}}, "shares_within_0.3_eV_of_the_valence_band_top_percent": {"H 1s": 78, "F 2p": 1, "the rest": 21}, "shares_within_0.3_eV_of_the_conduction_band_bottom_percent": {"H 1s": 11, "F 2p": 1, "the rest": 88}, "shares_of_the_highest_filled_state_percent": {"H 1s": 80, "F 2p": 1, "the rest": 19}, "shares_of_the_lowest_empty_state_percent": {"H 1s": 17, "the rest": 83}}, "structure": {"cell": {"a": 9.706, "c": 6.138}, "sites": [["Fr", "2a", 0, 0, 0], ["Fr", "8h", 0.194, 0.3966, 0], ["H", "2b", 0, 0, 0.5], ["F", "8h", 0.1031, 0.7004, 0]], "relaxed_in": "r²SCAN+rVV10", "starting_structure": "a guess, made by putting other elements into another crystal's structure, with its cell estimated from like compounds, by learned potentials and a fit to DFT's volumes"}, "ground_state": {"method": "r²SCAN+rVV10", "program": "our DFT code", "energy_above_hull_meV_per_atom": 1, "magnetic_order": "none"}, "notes_on_the_results": {"notes": ["The rest of the states lies in shells that aren't named, such as most elements' outer s, or in no orbital, as between the atoms. At the conduction-band bottom it is so large that the named shells are a poor description. Most metals' empty p shells aren't projected on, so their neighbours' counts and shares take in part of that weight."]}, "run_times": {"this_property": ["Our DFT code, r²SCAN+rVV10 single point with density of states (10 atoms, 5×5×5 k-mesh, 11×11×11 k-mesh for the density of states): 20 s on 16 vCPUs (AMD EPYC)."]}}